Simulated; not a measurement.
{"material": "P2₁2₁2₁ Rb₂S₅(001) on P4₂/mnm SnO₂(110)", "family": "junctions of semiconductors and insulators", "design": {"substrate": "SnO2", "film": "Rb2S5", "fit": 1}, "method": "One abrupt interface between two stoichiometric slabs in vacuum, at 0 K, with the film strained to the substrate. Indices are on the axes of each space group's standard setting. Each crystal was relaxed beforehand in r²SCAN+rVV10 in VASP. The learned potential PET-MAD ranked its faces and endings, and with D3 chose the arrangement, and but for magnetic metals and some other magnets set the film's thinning and inner displacements and each slab's far face, which DFT holds as they are. r²SCAN+rVV10 in our DFT code (PAW, 480 eV, dipole correction) relaxed up to 6 Å on each side of the interface, and the same atoms of each slab alone, for up to three pairs of endings. The values are those of the pair with the highest work of separation less the cost of its two cuts, which is the potential's less what the bare slabs gain in DFT. Band edges are those of the unstrained bulk crystals in HSE06, plus any spin–orbit shift from r²SCAN in VASP, lined up by the atoms' potentials in each slab's middle, and followed to the interface along any field there.", "check_against_measurements": {"summary": "The valence offsets were compared with published measurements on 103 pairs, whatever face was measured, and the conduction offsets on 40, many of them derived from measured gaps. They were 0.91 and 0.93 eV off (root mean square). Half of the valence offsets were within 0.38 eV, but 19 missed by over 1 eV, and the worst by 3.9 eV. Sorted afterwards, those with a face that is said to be made neutral by a partly filled plane, or with a warning of a field, did no better than predicting no change, and those with a gap of over 6 eV were about 1.2 eV off. The work and the dipole are unchecked. About a fifth of the library was added after this comparison: most of its magnets, ordered alloys and semimetals, every crystal of over 24 atoms, and those with Pr, Nd or a noble gas.", "properties": {"valence offset": {"bar": "missed, with a mean error in a change of 0.92 eV, against a bar of 0.35 and 1.76 for predicting no change", "least_change_taken_as_resolved": "0.95 eV"}, "conduction offset": {"bar": "missed, with a mean error in a change of 0.70 eV, against a bar of 0.35 and 1.42 for predicting no change", "least_change_taken_as_resolved": "0.95 eV"}}}, "warnings": ["Only those faces of Rb₂S₅ that have small cells were tried, so it may have one of lower energy.", "Nothing tests how far the two crystals would react in time, or whether this interface could be grown. Other faces, endings or oxygen contents can give very different values."], "caution": "Some of these results are doubtful; see the notes after them.", "substrate": {"formula": "SnO2", "space_group": "P4_2/mnm", "lattice_lengths_A": [4.752, 4.752, 3.205], "face": "(110)", "cells_in_the_ending": 1, "outer_planes_before_relaxing": "O, Sn₂O₂ at 1.3 Å, O at 2.6 Å", "on_the_relaxed_bare_face": "each element's outermost atom lies at a depth of 0.0 Å for O and 1.2 Å for Sn", "hse06_gap_eV": 2.85, "r2scan_rvv10_gap_without_spin_orbit_coupling_eV": 1.75, "spin_orbit_coupling_included": true, "bare_ionisation_energy_eV": 9.12, "bare_electron_affinity_eV": 6.27}, "film": {"formula": "Rb2S5", "space_group": "P2_12_12_1", "lattice_lengths_A": [6.56, 6.819, 17.492], "face": "(001)", "cells_in_the_ending": 1, "outer_planes_before_relaxing": "S, RbS₂ at 0.7 Å, S at 1.2 Å, RbS at 3.1 Å", "on_the_relaxed_bare_face": "each element's outermost atom lies at a depth of 0.0 Å for S and 0.5 Å for Rb", "note": "The lattice lengths are the unstrained crystal's, and the bare levels the strained film's.", "hse06_gap_eV": 2.76, "r2scan_rvv10_gap_without_spin_orbit_coupling_eV": 1.99, "spin_orbit_coupling_included": true, "bare_ionisation_energy_eV": 5.03, "bare_electron_affinity_eV": 2.27}, "fit": "1 cell of Rb₂S₅(001) on 2 of SnO₂(110), with [100] along [001], in 43.1 Å² and 114 atoms; the film is strained by −1.5% and −2.3% in the plane and +1.7% along its normal", "values": {"valence_offset_eV": 1.19, "conduction_offset_eV": 1.1, "work_of_separation_J_per_m2": 0.85, "shortest_distance_across_A": 2.55, "interface_dipole_eV": -2.9, "alignment": "staggered (type II), with the lower conduction edge in SnO₂ and the higher valence edge in Rb₂S₅"}, "standard_errors": {}, "definitions": {"valence_offset_eV": "The film's valence edge less the substrate's.", "conduction_offset_eV": "The film's conduction edge less the substrate's.", "work_of_separation_J_per_m2": "The energy to part the interface into two relaxed slabs, with the film still strained.", "shortest_distance_across_A": "The shortest distance between an atom of the substrate and one of the film.", "interface_dipole_eV": "How far joining raises the film's levels against the substrate's, from where a common vacuum level puts them."}, "search": ["the learned potential PET-MAD, with D3's dispersion, relaxed 32 placings, and has a work of separation of 0.76 J/m² for this one", "SnO₂ ends, before relaxing and in one cell of its face, in O, Sn₂O₂ at 1.3 Å, O at 2.6 Å", "Rb₂S₅ ends, before relaxing and in one cell of its face, in S, RbS₂ at 0.7 Å, S at 1.2 Å, RbS at 3.1 Å", "Rb₂S₅ is chiral, and the search may have laid it in either hand"], "other_endings": [], "bonding": "shortest distance across 2.55 Å (Rb–O, the film's atom first); contacts within 1.17 times their covalent radii and 0.7 Å of both atoms' shortest: Rb–O 4.6 per nm² at 2.55–2.89 Å, S–Sn 2.3 per nm² at 2.63 Å", "structure": {"cell_A": [[6.41, 0.0, 0.0], [0.0, 6.72, 0.0], [0.0, 0.0, 60.48]], "symbols": "O Sn Sn O O O O Sn Sn O O O O Sn Sn O O O O Sn Sn O O O O Sn Sn O O O O Sn Sn O O O O Sn Sn O O O O Sn Sn O O O O Sn Sn O O O O Sn Sn O O O O Sn Sn O O O O Sn Sn O O O S Rb S S S S Rb Rb S S S S Rb S S Rb S S S S Rb Rb S S S S Rb S S Rb S S S S Rb Rb S S S S Rb S", "substrate_atoms": 72, "positions_from_the_learned_potential_A": [[6.41, 0.0, 7.37], [6.41, 3.36, 8.8], [1.6, 6.72, 8.53], [1.6, 2.11, 8.54], [1.6, 4.6, 8.54], [0.0, 6.72, 9.98], [6.41, 3.36, 10.79], [6.41, 6.72, 12.03], [1.6, 3.36, 12.11], [1.6, 5.4, 12.07], [1.6, 1.31, 12.07], [0.0, 3.36, 13.37], [0.0, 0.0, 14.12], [0.0, 3.36, 15.43], [1.6, 0.0, 15.43], [1.6, 2.05, 15.43], [1.6, 4.67, 15.43], [0.0, 0.0, 16.73], [0.0, 3.36, 17.48], [0.0, 0.0, 18.79], [1.6, 3.36, 18.79], [1.6, 5.41, 18.79], [1.6, 1.31, 18.79], [0.0, 3.36, 20.09], [0.0, 0.0, 20.84], [0.0, 3.36, 22.16], [1.59, 0.0, 22.11], [1.6, 2.05, 22.12], [1.6, 4.67, 22.14], [0.0, 0.01, 23.47], [0.03, 3.34, 24.21], [6.4, 6.7, 25.52], [1.63, 3.35, 25.64], [1.63, 5.44, 25.59], [1.62, 1.26, 25.63], [6.4, 3.36, 26.79], [3.2, 0.0, 7.37], [3.2, 3.36, 8.8], [4.81, 6.72, 8.53], [4.81, 2.11, 8.54], [4.81, 4.6, 8.54], [3.21, 6.72, 9.98], [3.2, 3.36, 10.79], [3.2, 6.72, 12.03], [4.81, 3.36, 12.11], [4.81, 5.4, 12.07], [4.81, 1.31, 12.07], [3.2, 3.36, 13.37], [3.2, 0.0, 14.12], [3.2, 3.36, 15.43], [4.81, 0.0, 15.43], [4.81, 2.05, 15.43], [4.81, 4.67, 15.43], [3.2, 0.0, 16.73], [3.2, 3.36, 17.48], [3.2, 0.0, 18.79], [4.81, 3.36, 18.79], [4.81, 5.41, 18.79], [4.81, 1.31, 18.79], [3.2, 3.36, 20.09], [3.2, 0.0, 20.84], [3.2, 3.36, 22.15], [4.82, 0.0, 22.12], [4.81, 2.05, 22.15], [4.81, 4.67, 22.16], [3.2, 0.02, 23.4], [3.19, 3.32, 24.2], [3.2, 0.0, 25.39], [4.81, 3.36, 25.52], [4.77, 5.44, 25.5], [4.78, 1.26, 25.64], [3.26, 3.39, 26.84], [5.24, 5.26, 53.11], [2.03, 3.0, 52.64], [2.09, 6.36, 52.53], [4.08, 0.06, 52.33], [5.24, 3.62, 51.8], [6.34, 3.99, 50.12], [6.4, 0.64, 49.89], [3.21, 5.12, 49.45], [3.1, 1.76, 49.16], [2.02, 2.06, 47.45], [0.93, 5.59, 46.96], [5.38, 6.16, 46.89], [5.18, 2.82, 46.7], [2.12, 0.4, 46.19], [2.81, 3.75, 44.21], [6.17, 6.17, 43.7], [5.96, 2.8, 43.51], [4.0, 2.23, 43.43], [2.91, 5.42, 42.95], [1.86, 5.09, 41.23], [1.71, 1.71, 40.97], [4.91, 3.98, 40.53], [5.07, 0.59, 40.27], [6.11, 0.27, 38.54], [0.8, 3.46, 38.09], [2.76, 2.89, 37.99], [2.96, 6.23, 37.81], [6.01, 1.94, 37.3], [5.33, 5.3, 35.31], [1.98, 2.87, 34.8], [2.17, 6.24, 34.62], [4.13, 0.09, 34.53], [5.23, 3.63, 34.06], [6.26, 4.0, 32.32], [0.01, 0.64, 31.78], [3.07, 4.97, 31.73], [3.18, 1.61, 31.5], [2.44, 1.73, 29.58], [1.22, 5.5, 28.82], [6.13, 6.67, 28.15], [5.12, 3.31, 29.02], [2.94, 6.67, 28.63]], "relaxed_positions_A": [[6.41, 0.0, 7.37], [6.41, 3.36, 8.8], [1.6, 6.72, 8.53], [1.6, 2.11, 8.54], [1.6, 4.6, 8.54], [0.0, 6.72, 9.98], [6.41, 3.36, 10.79], [6.41, 6.72, 12.03], [1.6, 3.36, 12.11], [1.6, 5.4, 12.07], [1.6, 1.31, 12.07], [0.0, 3.36, 13.37], [0.0, 0.0, 14.12], [0.0, 3.36, 15.43], [1.6, 0.0, 15.43], [1.6, 2.05, 15.43], [1.6, 4.67, 15.43], [0.0, 0.0, 16.73], [0.0, 3.36, 17.48], [0.0, 0.0, 18.79], [1.6, 3.36, 18.79], [1.6, 5.41, 18.79], [1.6, 1.31, 18.79], [0.0, 3.36, 20.09], [0.0, 0.0, 20.84], [0.0, 3.36, 22.16], [1.59, 0.01, 22.12], [1.6, 2.05, 22.12], [1.6, 4.68, 22.14], [0.0, 0.02, 23.47], [0.02, 3.34, 24.2], [6.4, 6.71, 25.52], [1.63, 3.36, 25.64], [1.62, 5.44, 25.58], [1.62, 1.27, 25.63], [6.4, 3.36, 26.79], [3.2, 0.0, 7.37], [3.2, 3.36, 8.8], [4.81, 6.72, 8.53], [4.81, 2.11, 8.54], [4.81, 4.6, 8.54], [3.21, 6.72, 9.98], [3.2, 3.36, 10.79], [3.2, 6.72, 12.03], [4.81, 3.36, 12.11], [4.81, 5.4, 12.07], [4.81, 1.31, 12.07], [3.2, 3.36, 13.37], [3.2, 0.0, 14.12], [3.2, 3.36, 15.43], [4.81, 0.0, 15.43], [4.81, 2.05, 15.43], [4.81, 4.67, 15.43], [3.2, 0.0, 16.73], [3.2, 3.36, 17.48], [3.2, 0.0, 18.79], [4.81, 3.36, 18.79], [4.81, 5.41, 18.79], [4.81, 1.31, 18.79], [3.2, 3.36, 20.09], [3.2, 0.0, 20.84], [3.2, 3.36, 22.16], [4.81, 0.0, 22.12], [4.81, 2.05, 22.14], [4.81, 4.67, 22.15], [3.2, 0.03, 23.41], [3.19, 3.32, 24.2], [3.2, 0.0, 25.4], [4.81, 3.36, 25.52], [4.77, 5.44, 25.5], [4.77, 1.27, 25.64], [3.26, 3.41, 26.84], [5.25, 5.26, 53.07], [2.04, 3.0, 52.6], [2.1, 6.36, 52.48], [4.08, 0.06, 52.28], [5.25, 3.62, 51.76], [6.34, 3.98, 50.07], [6.41, 0.64, 49.84], [3.22, 5.11, 49.4], [3.1, 1.76, 49.12], [2.03, 2.05, 47.4], [0.94, 5.59, 46.92], [5.38, 6.16, 46.84], [5.18, 2.82, 46.66], [2.13, 0.4, 46.14], [2.81, 3.75, 44.16], [6.17, 6.17, 43.65], [5.97, 2.8, 43.46], [4.0, 2.23, 43.39], [2.92, 5.42, 42.91], [1.87, 5.09, 41.19], [1.72, 1.71, 40.93], [4.92, 3.98, 40.49], [5.08, 0.59, 40.23], [6.12, 0.27, 38.5], [0.8, 3.46, 38.04], [2.77, 2.89, 37.95], [2.97, 6.23, 37.76], [6.02, 1.94, 37.25], [5.34, 5.29, 35.27], [1.98, 2.87, 34.75], [2.18, 6.24, 34.57], [4.14, 0.09, 34.49], [5.24, 3.63, 34.01], [6.24, 4.02, 32.26], [0.01, 0.65, 31.71], [3.05, 4.94, 31.7], [3.18, 1.55, 31.44], [2.57, 1.67, 29.47], [1.2, 5.5, 28.83], [6.16, 6.72, 28.14], [5.15, 3.36, 29.01], [2.98, 6.58, 28.58]], "largest_force_eV_per_A": 0.037}, "notes_on_the_results": {"warnings": ["The joined cell has rearranged, moving an atom of S in Rb₂S₅ by 1.3 Å, and another search could end elsewhere."]}, "run_times": ["structure search with the learned potential PET-MAD and D3 (114 atoms): 563 s on 16 vCPUs (AMD EPYC).", "r²SCAN+rVV10 potentials and edges of a bulk crystal in our DFT code, 2 runs (6 to 28 atoms): 6 to 16 s each on 16 vCPUs (AMD EPYC, Intel Xeon).", "HSE06 band edges of a bulk crystal in our DFT code (6 atoms): 5 s on 16 vCPUs (AMD EPYC).", "HSE06 band edges of a bulk crystal in our DFT code (28 atoms): 35 s on 60 vCPUs (Intel Xeon).", "r²SCAN+rVV10 relaxation of a slab in our DFT code, 3 runs (42 to 114 atoms): 40 to 785 s each on 16 vCPUs (AMD EPYC, Intel Xeon).", "r²SCAN+rVV10 single point of a slab in our DFT code, 3 runs (42 to 114 atoms): 28 to 104 s each on 16 vCPUs (AMD EPYC)."]}